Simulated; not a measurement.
{"series": "Adsorption of Hacac on wurtzite ZnO(10-10)", "what_changes": "how the surface is ended", "about": "These values are gathered from the members' own records, and the series may have further members that aren't given here. A pair of members is compared in the methods that have both. The methods disagree on it if two put it in opposite orders, each by more than any stated margin, and it's otherwise too close to tell if one is within that margin. Signs are counted likewise. A percentage is null where the mean size is within the margin. Agreement between methods doesn't show that they're right.", "quantities": [{"quantity": "adsorption energy, in eV", "methods_and_checks": ["Plane-wave PAW DFT, with one adsorbate in a periodic slab's cell. A learned potential proposed the poses, r²SCAN+rVV10 relaxed the best, and the other functionals took its lowest structure, which they relaxed again on metals and left as it was elsewhere, so another form may be lower in them. Each value is for the lowest structure found in which the adsorbate stays whole, counted from the clean slab and the free adsorbate, and is negative for binding. A member that reacted in every start, or in effect in its lowest structure, is missing. Reactions weren't searched for and no barrier was calculated, so a member with no remark on a lower product may be only metastable too. Members can also differ in their cell, as each one's coverage shows, and unlike surfaces in their slab's thickness and in how fully they're ended."], "members": [{"member": "bare wurtzite ZnO(10-10)", "note": "0.7 per nm²; O bonded to the surface's Zn at 1.96 Å, hydrogen-bonded; the search also met a lower product of a reaction, at -2.42 eV in r²SCAN+rVV10", "r²SCAN+rVV10": -1.65, "rev-vdW-DF2": -1.28, "RPBE-D3": -1.3, "HSE06-D3": -1.67, "ωB97M-V": -1.82}, {"member": "fluorinated wurtzite ZnO(10-10), with 11.9 F per nm²", "note": "0.7 per nm²; O bonded to the surface's Zn at 2.00 Å, with 1 Zn–O bond of the slab opened; counted from a metastable form of the clean slab; the search also met a lower product of a reaction, at -1.50 eV in r²SCAN+rVV10; its class is unchecked against measurements", "r²SCAN+rVV10": -1.31, "rev-vdW-DF2": -1.08, "RPBE-D3": -0.98, "HSE06-D3": -1.2, "ωB97M-V": -1.31}, {"member": "hydroxylated wurtzite ZnO(10-10), with 3.0 terminal OH, 3.0 bridging OH and 3.0 H₂O per nm²", "note": "0.7 per nm²; hydrogen-bonded; the search also met a lower product of a reaction, at -0.86 eV in r²SCAN+rVV10; its class is unchecked against measurements", "r²SCAN+rVV10": -0.73, "rev-vdW-DF2": -0.58, "RPBE-D3": -0.62, "HSE06-D3": -0.65, "ωB97M-V": -0.71}], "agreement": {"margin": 0.05, "all methods": {"on_each_member's_sign": {"agree": 3, "disagree": 0}, "on_each_pair's_order": {"agree": 3, "disagree": 0}}, "rev-vdW-DF2 against r²SCAN+rVV10": {"on_each_member's_sign": {"agree": 3, "disagree": 0}, "on_each_pair's_order": {"agree": 3, "disagree": 0}, "mean_difference": 0.25, "mean_absolute_difference_as_percent_of_the_mean_size": 20.3, "mean_absolute_difference_in_changes_between_members_as_percent_of_their_mean_size": 23.9}, "RPBE-D3 against r²SCAN+rVV10": {"on_each_member's_sign": {"agree": 3, "disagree": 0}, "on_each_pair's_order": {"agree": 3, "disagree": 0}, "mean_difference": 0.263, "mean_absolute_difference_as_percent_of_the_mean_size": 21.4, "mean_absolute_difference_in_changes_between_members_as_percent_of_their_mean_size": 26.1}, "HSE06-D3 against r²SCAN+rVV10": {"on_each_member's_sign": {"agree": 3, "disagree": 0}, "on_each_pair's_order": {"agree": 3, "disagree": 0}, "mean_difference": 0.0567, "mean_absolute_difference_as_percent_of_the_mean_size": 5.7, "mean_absolute_difference_in_changes_between_members_as_percent_of_their_mean_size": 14.1}, "ωB97M-V against r²SCAN+rVV10": {"on_each_member's_sign": {"agree": 3, "disagree": 0}, "on_each_pair's_order": {"agree": 3, "disagree": 0}, "mean_difference": -0.05, "mean_absolute_difference_as_percent_of_the_mean_size": 5.1, "mean_absolute_difference_in_changes_between_members_as_percent_of_their_mean_size": 20.7}}}]}